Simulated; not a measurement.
{"material": "amorphous Si₆₂Al₃₁Y₇ oxynitride with 26% N", "family": "silicate, aluminate and oxynitride glasses", "design": {"Al": 31, "Mg": 0, "Sr": 0, "La": 0, "Y": 7, "Sc": 0, "Ta": 0, "Ti": 0, "nitrogen": 26}, "nominal_atomic_percent": {"Si": 23.83, "Al": 11.91, "Y": 2.69, "O": 45.56, "N": 16.01}, "method": "One small cell of this glass, which a learned potential quenched from the melt. r²SCAN in the DFT code relaxed the atoms without spin, in a cell whose volume the potential had set, and HSE06 was run on the result. A gap lies between a cell's highest filled and lowest empty levels at Γ, so tail and defect states count. The formation energy is from the elements' crystals and O₂ and N₂ molecules, with no correction. The quench is many orders of magnitude faster than any real melt's, and the glass has no hydrogen or pores, so a deposited film may be denser or lighter. This composition may crystallise, unmix or lose nitrogen when it is really melted.", "check_against_measurements": "None of these values has been checked against measurements.", "atoms_in_the_cell": {"Al": 9, "N": 13, "O": 35, "Si": 19, "Y": 2}, "shows_crystalline_order": false, "formation_energy_ev_per_atom": -2.44, "r2scan_gap_ev": 3.846, "hse06_gap_ev": 4.766, "relaxation": {"converged": true, "steps": 6, "energy_change_ev": -0.08, "largest_force_left_ev_per_angstrom": 0.046}, "structure_from_the_learned_potential": {"cubic_cell_side_angstrom": 9.96, "positions_angstrom": {"Al": [[5.771, 4.454, 6.953], [1.482, 4.12, 2.13], [9.022, 2.702, 0.754], [1.504, 2.339, 7.627], [7.61, 9.013, 1.881], [5.291, 0.178, 3.962], [3.982, 5.976, 1.002], [3.822, 2.785, 9.061], [2.119, 0.061, 2.789]], "N": [[7.196, 5.52, 7.611], [0.076, 5.907, 8.824], [1.691, 1.197, 4.246], [6.008, 4.737, 5.027], [4.637, 2.715, 0.767], [3.818, 3.29, 3.588], [9.25, 9.481, 5.452], [8.264, 7.774, 8.065], [5.455, 7.689, 7.238], [2.629, 3.004, 6.226], [5.477, 5.042, 1.952], [7.588, 7.151, 5.288], [2.144, 3.964, 8.543]], "O": [[6.508, 2.846, 2.826], [7.913, 0.459, 7.587], [6.374, 9.848, 5.507], [8.826, 8.419, 2.991], [6.484, 7.696, 1.865], [7.734, 5.979, 0.393], [1.457, 5.453, 6.225], [2.172, 8.387, 3.446], [4.575, 8.527, 4.235], [1.856, 9.362, 6.271], [4.257, 1.128, 5.14], [5.043, 3.169, 7.894], [0.265, 9.392, 8.8], [0.225, 7.06, 4.919], [1.516, 0.037, 1.145], [0.338, 1.544, 6.672], [2.451, 1.28, 8.811], [7.984, 9.591, 0.262], [2.158, 2.578, 1.721], [0.197, 4.094, 0.855], [8.912, 4.775, 5.185], [8.928, 1.932, 2.33], [0.064, 1.839, 9.543], [4.557, 6.03, 9.359], [6.796, 0.358, 2.884], [7.39, 3.258, 0.422], [2.908, 7.589, 7.845], [3.911, 0.73, 2.603], [3.854, 7.498, 1.747], [1.073, 4.798, 3.621], [7.931, 1.785, 4.886], [2.271, 5.297, 0.923], [4.029, 5.374, 6.951], [3.784, 6.033, 3.873], [7.786, 5.634, 3.05]], "Si": [[7.022, 7.145, 6.951], [0.417, 5.419, 4.917], [7.831, 0.467, 5.918], [6.906, 6.164, 1.782], [3.699, 2.31, 2.13], [8.498, 9.358, 8.714], [8.895, 8.062, 4.548], [4.279, 6.747, 7.964], [3.039, 2.2, 4.805], [4.817, 4.732, 3.759], [3.569, 7.599, 3.314], [1.119, 0.602, 9.687], [8.325, 6.12, 8.822], [7.652, 1.776, 3.277], [0.816, 0.457, 5.548], [6.082, 3.424, 1.331], [1.116, 4.901, 9.639], [7.509, 5.511, 4.673], [2.613, 4.504, 6.919]], "Y": [[0.787, 7.634, 7.274], [4.084, 9.217, 6.385]]}}, "structure_relaxed_by_dft": {"cubic_cell_side_angstrom": 9.96, "positions_angstrom": {"Al": [[5.802, 4.411, 6.944], [1.466, 4.112, 2.133], [8.998, 2.706, 0.75], [1.494, 2.337, 7.629], [7.63, 9.013, 1.887], [5.305, 0.171, 3.964], [3.983, 5.965, 0.989], [3.834, 2.832, 9.055], [2.117, 0.057, 2.792]], "N": [[7.185, 5.52, 7.614], [0.075, 5.902, 8.81], [1.687, 1.19, 4.25], [6.024, 4.721, 5.015], [4.613, 2.756, 0.77], [3.793, 3.307, 3.576], [9.258, 9.486, 5.456], [8.253, 7.776, 8.072], [5.455, 7.681, 7.243], [2.631, 2.98, 6.233], [5.489, 5.059, 1.961], [7.594, 7.153, 5.279], [2.142, 3.96, 8.54]], "O": [[6.485, 2.824, 2.828], [7.895, 0.461, 7.593], [6.38, 9.844, 5.519], [8.854, 8.432, 2.992], [6.51, 7.697, 1.89], [7.722, 5.986, 0.386], [1.453, 5.44, 6.23], [2.186, 8.386, 3.445], [4.595, 8.527, 4.22], [1.862, 9.399, 6.299], [4.284, 1.148, 5.127], [5.067, 3.132, 7.885], [0.262, 9.41, 8.787], [0.231, 7.064, 4.928], [1.481, 0.013, 1.151], [0.323, 1.57, 6.662], [2.428, 1.278, 8.816], [8.0, 9.589, 0.268], [2.129, 2.56, 1.709], [0.183, 4.101, 0.855], [8.918, 4.778, 5.198], [8.916, 1.938, 2.329], [0.048, 1.845, 9.549], [4.536, 5.992, 9.342], [6.808, 0.352, 2.902], [7.374, 3.277, 0.42], [2.916, 7.575, 7.832], [3.889, 0.744, 2.585], [3.861, 7.483, 1.739], [1.077, 4.792, 3.631], [7.917, 1.783, 4.891], [2.274, 5.273, 0.923], [4.032, 5.361, 6.932], [3.799, 6.044, 3.89], [7.814, 5.629, 3.049]], "Si": [[7.028, 7.143, 6.944], [0.42, 5.426, 4.917], [7.836, 0.461, 5.929], [6.927, 6.172, 1.791], [3.673, 2.323, 2.119], [8.501, 9.365, 8.715], [8.899, 8.066, 4.548], [4.284, 6.728, 7.952], [3.033, 2.187, 4.795], [4.816, 4.738, 3.753], [3.583, 7.6, 3.308], [1.103, 0.61, 9.702], [8.326, 6.129, 8.823], [7.647, 1.774, 3.282], [0.812, 0.473, 5.561], [6.074, 3.43, 1.34], [1.107, 4.9, 9.643], [7.522, 5.513, 4.673], [2.617, 4.489, 6.91]], "Y": [[0.795, 7.655, 7.263], [4.105, 9.229, 6.4]]}}, "run_times": ["a learned potential's quench at 7 K/ps in LAMMPS, 4 melts to a run, 4 runs (398 to 401 atoms): 4,407 to 5,188 s each on 4 vCPUs (AMD EPYC).", "a learned potential's quench of 6 small cells in LAMMPS (81 atoms): 313 s on 4 vCPUs (AMD EPYC).", "r²SCAN relaxation, 6 runs (78 to 83 atoms): 20 to 56 s each on 16 vCPUs (AMD EPYC, Intel Xeon).", "r²SCAN single point, 6 runs (78 to 83 atoms): 7 to 10 s each on 16 vCPUs (AMD EPYC, Intel Xeon).", "HSE06 single point, 6 runs (78 to 83 atoms): 17 to 35 s each on 16 vCPUs (AMD EPYC, Intel Xeon)."]}